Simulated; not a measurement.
{"formula": "BaSc2Ge3O10", "space_group": "P2_1/m", "property": "Bader charges", "method": {"name": "r²SCAN, with Bader's analysis of the density", "program": "our DFT code", "known_error": "In our tests on over 100 crystals, our DFT code's and VASP's mean charges of an element differed by 0.01 e in the median, and by about 0.3 e at most, in perchlorates, where our DFT code's match a calculation with all the electrons."}, "notes": ["A Bader charge is not an oxidation state: in a salt it's usually smaller, and in an alloy it also counts how the atoms share the space.", "Our own script averages the atoms' charges, and gives any maximum of the density on a bond between two like atoms of a non-metal or metalloid to those atoms.", "The remaining notes are on the crystal's structure and ground state.", "The gap in r²SCAN is typically 20 to 30% too narrow, by our tests."], "structure": {"cell": {"a": 5.455, "b": 12.153, "c": 6.725, "beta": 107.66}, "sites": [["Ba", "2e", 0.2216, 0.25, 0.4681], ["Sc", "4f", 0.1408, 0.6043, 0.169], ["Ge", "2e", 0.4353, 0.25, 0.0204], ["Ge", "4f", 0.3028, 0.5434, 0.7011], ["O", "2e", 0.1229, 0.25, 0.8504], ["O", "2e", 0.7026, 0.25, 0.9314], ["O", "4f", 0.1122, 0.5344, 0.8704], ["O", "4f", 0.122, 0.606, 0.4709], ["O", "4f", 0.4394, 0.1378, 0.1873], ["O", "4f", 0.4707, 0.0767, 0.695]], "relaxed_in": "r²SCAN", "starting_structure": "a guess, made by putting other elements into another crystal's structure, and relaxing or resizing it with learned potentials"}, "values": {"mean_charges_e": {"Ba": 1.66, "Sc": 2.16, "Ge": 2.47, "O": -1.34}, "mean_basin_volumes_Å3": {"Ba": 24.6, "Sc": 8.9, "Ge": 7.6, "O": 14.7}}, "ground_state": {"method": "r²SCAN", "program": "our DFT code", "energy_above_hull_meV_per_atom": 0, "magnetic_order": "none"}, "run_times": {"this_property": ["Our DFT code, r²SCAN single point with Bader charges (32 atoms, 105 k-points): 21 s on 16 vCPUs (AMD EPYC)."]}}